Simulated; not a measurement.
{"series": "Selective deposition: MoOCl₄ [tetrachlorooxomolybdenum] on a layer of pyridine on each surface", "what_changes": "the surface", "about": "These values are gathered from the members' own records, and the series may have further members that aren't given here. A pair of members is compared in the methods that have both. The methods disagree on it if two put it in opposite orders, each by more than any stated margin, and it's otherwise too close to tell if one is within that margin. Signs are counted likewise. A percentage is null where the mean size is within the margin. Agreement between methods doesn't show that they're right.", "quantities": [{"quantity": "the whole precursor's adsorption energy on the full layer, in eV", "methods_and_checks": ["Plane-wave PAW DFT on slabs in the DFT code. Learned potentials proposed the structures, r²SCAN+rVV10 converged them, and any other method is a single point on those. Energies have no zero-point terms. Each member has the fastest of its searched reactions, by transition-state theory at 250 °C and 10 Pa, so the sort can change along the series. A product can fall back until its by-product leaves, or until a further step uses it up, which is assumed to take a second. An H atom that splits off an arriving molecule on a metal is assumed not to return. The layer is one packing in a small periodic cell, on an ideal slab, and a missing molecule repeats in every cell. A real layer has a range of gaps, and boundaries and dirt, and can spread aside to make room. A co-reactant can also change it, as by hydrolysing a silane's remaining ligands. So these numbers don't say whether a real film grows. No barrier in a layer has been checked against a measurement. Forty cases on layers were searched again, from another seed and with twice the effort. In r²SCAN+rVV10, 76 bound states moved by 0.06 eV on average (5% of the binding), and three were lower by 0.2 to 0.9 eV. 126 reactions' tops moved by 0.15 eV (13% of their mean distance from the gas's level): 12 were lower by 0.2 to 1.3 eV, and 14 higher by 0.2 to 1.0. So the fastest rate at 250 °C moved over a hundredfold on 17 of 75 faces. Both searches share their potentials and their rules for sites, and can miss the same path. These are calculated steps on ideal slabs, and no forecast of whether or where a film grows, even where the methods agree. A rule that we built on such steps called 22 of 50 published cases of selective deposition rightly (44%), where always saying “no selectivity” gets 25."], "members": [{"member": "bare Mo(110)", "note": "It's held by a transfer of charge, with no bond, and so this depends on its coverage.", "r²SCAN+rVV10": -2.85, "rev-vdW-DF2": -2.4, "optB88-vdW": -2.68}, {"member": "bare TiN(100)", "note": "It's held by a transfer of charge, with no bond, and so this depends on its coverage.", "r²SCAN+rVV10": -2.77, "rev-vdW-DF2": -2.27, "optB88-vdW": -2.55}, {"member": "bare W(110)", "note": "It's held by a transfer of charge, with no bond, and so this depends on its coverage.", "r²SCAN+rVV10": -2.57, "rev-vdW-DF2": -2.15, "optB88-vdW": -2.42}], "agreement": {"margin": 0.1, "all methods": {"on_each_member's_sign": {"agree": 3, "disagree": 0}, "on_each_pair's_order": {"agree": 2, "disagree": 0, "too_close_to_tell": 1}}, "rev-vdW-DF2 against r²SCAN+rVV10": {"on_each_member's_sign": {"agree": 3, "disagree": 0}, "on_each_pair's_order": {"agree": 2, "disagree": 0, "too_close_to_tell": 1}, "mean_difference": 0.457, "mean_absolute_difference_as_percent_of_the_mean_size": 16.7, "mean_absolute_difference_in_changes_between_members_as_percent_of_their_mean_size": 28.6}, "optB88-vdW against r²SCAN+rVV10": {"on_each_member's_sign": {"agree": 3, "disagree": 0}, "on_each_pair's_order": {"agree": 2, "disagree": 0, "too_close_to_tell": 1}, "mean_difference": 0.18, "mean_absolute_difference_as_percent_of_the_mean_size": 6.6, "mean_absolute_difference_in_changes_between_members_as_percent_of_their_mean_size": 25.0}}}, {"quantity": "the energy of the fastest reaction's top on the full layer, from the reactants, in eV", "methods_and_checks": ["Plane-wave PAW DFT on slabs in the DFT code. Learned potentials proposed the structures, r²SCAN+rVV10 converged them, and any other method is a single point on those. Energies have no zero-point terms. Each member has the fastest of its searched reactions, by transition-state theory at 250 °C and 10 Pa, so the sort can change along the series. A product can fall back until its by-product leaves, or until a further step uses it up, which is assumed to take a second. An H atom that splits off an arriving molecule on a metal is assumed not to return. The layer is one packing in a small periodic cell, on an ideal slab, and a missing molecule repeats in every cell. A real layer has a range of gaps, and boundaries and dirt, and can spread aside to make room. A co-reactant can also change it, as by hydrolysing a silane's remaining ligands. So these numbers don't say whether a real film grows. No barrier in a layer has been checked against a measurement. Forty cases on layers were searched again, from another seed and with twice the effort. In r²SCAN+rVV10, 76 bound states moved by 0.06 eV on average (5% of the binding), and three were lower by 0.2 to 0.9 eV. 126 reactions' tops moved by 0.15 eV (13% of their mean distance from the gas's level): 12 were lower by 0.2 to 1.3 eV, and 14 higher by 0.2 to 1.0. So the fastest rate at 250 °C moved over a hundredfold on 17 of 75 faces. Both searches share their potentials and their rules for sites, and can miss the same path. These are calculated steps on ideal slabs, and no forecast of whether or where a film grows, even where the methods agree. A rule that we built on such steps called 22 of 50 published cases of selective deposition rightly (44%), where always saying “no selectivity” gets 25."], "members": [{"member": "bare Mo(110)", "note": "MoOCl₄ → MoOCl₃* + Cl*. Its top is a constrained structure, and no saddle.", "r²SCAN+rVV10": -0.97, "rev-vdW-DF2": -0.32, "optB88-vdW": -0.39}, {"member": "bare TiN(100)", "note": "MoOCl₄ → MoOCl₃* + Cl*. Its product has a MoOCl₃ with no bond to the face or the layer. Whether that would stay wasn't calculated.", "r²SCAN+rVV10": -1.9, "rev-vdW-DF2": -1.3, "optB88-vdW": -1.64}, {"member": "bare W(110)", "note": "MoOCl₄ → MoOCl₃* + Cl*. It's taken to have no barrier, which DFT didn't test. Somewhere on its path inhibitors have moved across the face, with no barrier calculated for that."}], "agreement": {"margin": 0.1, "all methods": {"on_each_member's_sign": {"agree": 2, "disagree": 0}, "on_each_pair's_order": {"agree": 1, "disagree": 0}}, "rev-vdW-DF2 against r²SCAN+rVV10": {"on_each_member's_sign": {"agree": 2, "disagree": 0}, "on_each_pair's_order": {"agree": 1, "disagree": 0}, "mean_difference": 0.625, "mean_absolute_difference_as_percent_of_the_mean_size": 43.6, "mean_absolute_difference_in_changes_between_members_as_percent_of_their_mean_size": 5.4}, "optB88-vdW against r²SCAN+rVV10": {"on_each_member's_sign": {"agree": 2, "disagree": 0}, "on_each_pair's_order": {"agree": 1, "disagree": 0}, "mean_difference": 0.42, "mean_absolute_difference_as_percent_of_the_mean_size": 29.3, "mean_absolute_difference_in_changes_between_members_as_percent_of_their_mean_size": 34.4}}}, {"quantity": "the whole precursor's adsorption energy on the layer with one molecule missing, in eV", "methods_and_checks": ["Plane-wave PAW DFT on slabs in the DFT code. Learned potentials proposed the structures, r²SCAN+rVV10 converged them, and any other method is a single point on those. Energies have no zero-point terms. Each member has the fastest of its searched reactions, by transition-state theory at 250 °C and 10 Pa, so the sort can change along the series. A product can fall back until its by-product leaves, or until a further step uses it up, which is assumed to take a second. An H atom that splits off an arriving molecule on a metal is assumed not to return. The layer is one packing in a small periodic cell, on an ideal slab, and a missing molecule repeats in every cell. A real layer has a range of gaps, and boundaries and dirt, and can spread aside to make room. A co-reactant can also change it, as by hydrolysing a silane's remaining ligands. So these numbers don't say whether a real film grows. No barrier in a layer has been checked against a measurement. Forty cases on layers were searched again, from another seed and with twice the effort. In r²SCAN+rVV10, 76 bound states moved by 0.06 eV on average (5% of the binding), and three were lower by 0.2 to 0.9 eV. 126 reactions' tops moved by 0.15 eV (13% of their mean distance from the gas's level): 12 were lower by 0.2 to 1.3 eV, and 14 higher by 0.2 to 1.0. So the fastest rate at 250 °C moved over a hundredfold on 17 of 75 faces. Both searches share their potentials and their rules for sites, and can miss the same path. These are calculated steps on ideal slabs, and no forecast of whether or where a film grows, even where the methods agree. A rule that we built on such steps called 22 of 50 published cases of selective deposition rightly (44%), where always saying “no selectivity” gets 25."], "members": [{"member": "bare Mo(110)", "note": "No sound bound state of the whole precursor was found, but a pose reacted as DFT relaxed it."}, {"member": "bare TiN(100)", "r²SCAN+rVV10": -3.06, "rev-vdW-DF2": -2.42, "optB88-vdW": -2.81}, {"member": "bare W(110)", "r²SCAN+rVV10": -3.22, "rev-vdW-DF2": -2.09, "optB88-vdW": -2.14}], "agreement": {"margin": 0.1, "all methods": {"on_each_member's_sign": {"agree": 2, "disagree": 0}, "on_each_pair's_order": {"agree": 0, "disagree": 1}}, "rev-vdW-DF2 against r²SCAN+rVV10": {"on_each_member's_sign": {"agree": 2, "disagree": 0}, "on_each_pair's_order": {"agree": 0, "disagree": 1}, "mean_difference": 0.885, "mean_absolute_difference_as_percent_of_the_mean_size": 28.2, "mean_absolute_difference_in_changes_between_members_as_percent_of_their_mean_size": 306.2}, "optB88-vdW against r²SCAN+rVV10": {"on_each_member's_sign": {"agree": 2, "disagree": 0}, "on_each_pair's_order": {"agree": 0, "disagree": 1}, "mean_difference": 0.665, "mean_absolute_difference_as_percent_of_the_mean_size": 21.2, "mean_absolute_difference_in_changes_between_members_as_percent_of_their_mean_size": 518.7}}}]}